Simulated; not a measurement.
{"material": "Fdd2 Y₃Ge₅(011) on F-43m ZnSe(100)", "family": "metals on semiconductors and insulators", "design": {"substrate": "ZnSe", "film": "Y3Ge5", "fit": 1}, "method": "One abrupt interface between two stoichiometric slabs in vacuum, at 0 K, with the film strained to the substrate. Indices are on the axes of each space group's standard setting. Each crystal was relaxed beforehand in r²SCAN+rVV10 in VASP. The learned potential PET-MAD ranked its faces and endings, and with D3 chose the arrangement, and but for magnetic metals and some other magnets set the film's thinning and inner displacements and each slab's far face, which DFT holds as they are. r²SCAN+rVV10 in our DFT code (PAW, 480 eV, dipole correction) relaxed up to 6 Å on each side of the interface, and the same atoms of each slab alone, for up to three pairs of endings. The values are those of the pair with the highest work of separation less the cost of its two cuts, which is the potential's less what the bare slabs gain in DFT. Band edges are those of the unstrained bulk crystals in HSE06, plus any spin–orbit shift from r²SCAN in VASP, lined up by the atoms' potentials in each slab's middle, and followed to the interface along any field there.", "check_against_measurements": {"summary": "The barriers were compared with published measurements on 249 pairs, whatever face was measured and with a pair's two barriers related by its measured gap, and were 0.45 eV off for electrons and 0.53 for holes (root mean square), with the largest misses on wide gaps. Their differences between two substrates under one metal beat predicting none, though for electrons only narrowly without the gaps of over 5 eV, but those between two metals on one substrate didn't: they were 0.44 eV off against 0.38, though 70% of those measured at 0.2 eV or more had the right sign. The works were compared with those of 62 pairs, mostly from liquid drops on ceramics or glass and then raised by 28% (the median by which the solid metals' calculated surface energies exceed their liquids' measured surface tensions), and were 0.76 J/m² too high on average, most of all on nitrides, SiC and diamond, and their differences were worse than predicting none (1.04 against 0.54 J/m²). The dipole is unchecked. Where two metals' barriers were calculated to differ by 0.65 eV or more, the measured difference was typically a third of that, so a ranking of metals is the calculation's, and may not hold in real contacts. The 25 electron barriers that were calculated at 0.6 eV or less, with 1.5 eV or more for holes, were 0.5 eV too low on average. About a fifth of the library was added after this comparison: most of its magnets, ordered alloys and semimetals, every crystal of over 24 atoms, and those with Pr, Nd or a noble gas. Eleven electron barriers with those metals, seven of them Cr's, were then 0.77 eV off, or 0.43 without Cr on BN, which was 2.2 eV too low. Three more were stopped unfinished.", "properties": {"electron barrier": {"bar": "missed, with an error in a change of substrate of 0.63 eV, against a bar of 0.40 and 1.31 for predicting no change", "least_change_taken_as_resolved": "0.65 eV"}, "hole barrier": {"bar": "missed, with an error in a change of substrate of 0.80 eV, against a bar of 0.40 and 1.71 for predicting no change", "least_change_taken_as_resolved": "0.8 eV"}}, "failed": {"a barrier's change between two metals on one substrate": "an error of 0.44 eV, against a bar of 0.40 and 0.38 for predicting no change", "work of separation": "an error in a change of 1.04 J/m², against a bar of 0.45 and 0.54 for predicting no change"}}, "known_limit": "Against measurements of liquid metals on crystals with a gap, this method's works of separation did worse than predicting no change. They are those of ideal, clean faces, and can be many times the measured ones, above all on diamond, SiC and nitrides. Our DFT code often warns that a k-mesh, which is shifted off Γ, lacks the crystal's symmetry. For 107 bulk crystals with that warning, the HSE06 gaps were within 0.1 eV of VASP's. Its effect on the slabs is untested.", "warnings": ["Nothing tests how far the two crystals would react in time, or whether this interface could be grown. Other faces, endings or oxygen contents can give very different values."], "caution": "Some of these results are doubtful; see the notes after them.", "substrate": {"formula": "ZnSe", "space_group": "F-43m", "lattice_lengths_A": [5.645, 5.645, 5.645], "face": "(100)", "cells_in_the_ending": 2, "outer_planes_before_relaxing": "Zn, Se₂ at 1.4 Å, Zn₂ at 2.8 Å", "on_the_relaxed_bare_face": "each element's outermost atom lies at a depth of 0.0 Å for Zn and 0.1 Å for Se", "hse06_gap_eV": 2.34, "r2scan_rvv10_gap_without_spin_orbit_coupling_eV": 1.87, "spin_orbit_coupling_included": true, "bare_ionisation_energy_eV": 5.85, "bare_electron_affinity_eV": 3.51}, "film": {"formula": "Y3Ge5", "space_group": "Fdd2", "lattice_lengths_A": [5.744, 17.311, 13.691], "face": "(011)", "cells_in_the_ending": 1, "outer_planes_before_relaxing": "Y₂, Ge₂ at 0.5 Å, Ge₂ at 0.8 Å, Y₂ at 1.8 Å", "on_the_relaxed_bare_face": "each element's outermost atom lies at a depth of 0.0 Å for Y and 0.2 Å for Ge", "note": "The lattice lengths are the unstrained crystal's, and the bare levels the strained film's.", "bare_work_function_eV": 2.95}, "fit": "1 cell of Y₃Ge₅(011) on 4 of ZnSe(100), with [100] along [001], in 63.7 Å² and 104 atoms; the film is strained by +2.3% and −1.7% in the plane and −0.1% along its normal", "values": {"electron_barrier_eV": 0.95, "hole_barrier_eV": 1.39, "work_of_separation_J_per_m2": 1.25, "shortest_distance_across_A": 2.56, "interface_dipole_eV": -1.51}, "standard_errors": {}, "definitions": {"electron_barrier_eV": "The substrate's conduction edge less the Fermi level.", "hole_barrier_eV": "The Fermi level less the substrate's valence edge.", "work_of_separation_J_per_m2": "The energy to part the interface into two relaxed slabs, with the film still strained.", "shortest_distance_across_A": "The shortest distance between an atom of the substrate and one of the film.", "interface_dipole_eV": "How far joining raises the film's levels against the substrate's, from where a common vacuum level puts them."}, "search": ["the learned potential PET-MAD, with D3's dispersion, relaxed 64 placings of 4 pairs of endings, and has a work of separation of 1.26 J/m² for this one", "ZnSe(100) is made neutral by a partly filled outer plane, and ends, before relaxing and in 2 cells of its face, in Zn, Se₂ at 1.4 Å, Zn₂ at 2.8 Å", "Y₃Ge₅ ends, before relaxing and in one cell of its face, in Y₂, Ge₂ at 0.5 Å, Ge₂ at 0.8 Å, Y₂ at 1.8 Å"], "other_endings": ["in the same DFT with Y₃Ge₅ ending in Ge₂, Y₂ at 0.9 Å, Ge₂ at 1.4 Å, Ge₂ at 1.7 Å, which ranks 0.36 J/m² behind: electron barrier 0.86 eV, hole barrier 1.48 eV, dipole +0.08 eV and work of separation 0.87 J/m², with a bare work function of 4.45 eV for Y₃Ge₅ and Ge–Zn nearest across (its joined cell's furthest atom, of Ge, moved 1.50 Å; less sure, for a rearranged joined cell and a rearranged bare slab)", "in the same DFT with ZnSe ending in Se, Zn₂ at 1.4 Å, Se₂ at 2.8 Å and Y₃Ge₅ ending in Ge₂, Y₂ at 0.9 Å, Ge₂ at 1.4 Å, Ge₂ at 1.7 Å, which ranks 0.36 J/m² behind: electron barrier 1.31 eV, hole barrier 1.03 eV, dipole −1.75 eV and work of separation 1.15 J/m², with a bare ionisation energy of 7.24 eV for ZnSe, a bare work function of 4.45 eV for Y₃Ge₅ and Ge–Zn nearest across (its joined cell's furthest atom, of Ge, moved 1.46 Å; less sure, for a rearranged joined cell)"], "bonding": "shortest distance across 2.56 Å (Ge–Zn, the film's atom first); contacts within 1.17 times their covalent radii and 0.7 Å of both atoms' shortest: Ge–Zn 4.7 per nm² at 2.56–2.58 Å, Y–Se 4.7 per nm² at 2.79–3.03 Å, Y–Zn 3.1 per nm² at 3.09–3.23 Å", "structure": {"cell_A": [[3.991, 3.991, 0.0], [-7.983, 7.983, 0.0], [0.0, 0.0, 48.0]], "symbols": "Zn Se Se Zn Zn Se Se Zn Zn Se Se Zn Zn Se Se Zn Zn Se Se Zn Zn Se Se Zn Zn Se Se Zn Zn Se Se Zn Zn Se Se Zn Zn Se Se Zn Zn Se Se Zn Zn Se Se Zn Zn Se Se Zn Zn Se Se Zn Ge Ge Y Y Ge Ge Ge Ge Y Y Ge Ge Ge Ge Y Y Ge Ge Y Y Ge Ge Ge Ge Y Y Ge Ge Ge Ge Y Y Ge Ge Y Y Ge Ge Ge Ge Y Y Ge Ge Ge Ge Y Y", "substrate_atoms": 56, "positions_from_the_learned_potential_A": [[1.99, 2.0, 6.66], [-0.25, 2.0, 6.79], [0.24, 5.99, 6.78], [-0.0, 7.98, 8.25], [-0.0, 3.99, 8.25], [1.99, 3.98, 9.68], [-2.0, 4.0, 9.68], [2.0, 2.0, 11.09], [2.0, 5.99, 11.09], [-0.0, 2.0, 12.5], [-0.0, 5.99, 12.5], [-3.99, 3.99, 13.91], [0.0, 3.99, 13.91], [2.0, 3.99, 15.32], [-2.0, 3.99, 15.32], [-2.0, 5.99, 16.73], [-2.0, 2.0, 16.73], [0.0, 2.0, 18.14], [0.0, 5.99, 18.14], [-0.01, 7.97, 19.55], [-0.0, 4.0, 19.54], [2.01, 3.99, 20.94], [-1.99, 3.98, 20.96], [-2.13, 5.99, 22.35], [-1.88, 1.97, 22.34], [0.07, 1.9, 23.87], [-0.0, 6.03, 23.61], [-0.31, 4.03, 24.91], [-2.0, 5.99, 6.66], [-4.24, 5.99, 6.79], [-3.75, 9.98, 6.78], [3.99, 3.99, 8.25], [-4.0, 7.98, 8.25], [-2.0, 7.97, 9.68], [-5.99, 7.99, 9.68], [-2.0, 5.99, 11.09], [-2.0, 9.98, 11.09], [-3.99, 5.99, 12.5], [-3.99, 9.98, 12.5], [0.0, 0.0, 13.91], [-3.99, 7.98, 13.91], [-2.0, 7.98, 15.32], [-5.99, 7.98, 15.32], [2.0, 2.0, 16.73], [-5.99, 5.99, 16.73], [-3.99, 5.99, 18.14], [-3.99, 9.98, 18.14], [-7.96, 7.98, 19.54], [-3.99, 7.99, 19.54], [-2.01, 7.99, 20.96], [-5.97, 7.99, 20.98], [2.0, 2.02, 22.36], [-5.92, 5.99, 22.37], [-4.03, 5.8, 23.9], [-3.96, 10.06, 23.74], [-4.09, 7.94, 24.94], [-6.73, 6.79, 41.34], [0.27, 5.82, 41.34], [-0.85, 8.6, 40.22], [2.45, 3.92, 40.23], [-3.32, 7.12, 39.67], [-0.06, 2.4, 39.68], [-2.56, 2.75, 39.48], [-3.67, 9.63, 39.49], [-1.15, 5.16, 38.62], [-6.08, 8.21, 38.62], [1.14, 3.03, 37.58], [-3.95, 5.92, 37.58], [0.25, 7.31, 37.24], [-4.25, 10.81, 37.25], [-1.36, 1.6, 36.79], [-2.53, 8.42, 36.78], [-0.02, 4.58, 35.94], [-5.49, 7.08, 35.93], [-5.84, 9.88, 34.94], [-2.82, 4.91, 34.94], [-0.24, 0.29, 34.3], [-1.22, 7.29, 34.31], [-3.73, 7.76, 34.12], [-0.69, 2.8, 34.13], [-2.24, 10.16, 33.24], [0.9, 5.3, 33.24], [-3.97, 4.07, 32.24], [2.98, 3.04, 32.24], [-4.84, 8.37, 31.9], [-1.34, 3.9, 31.93], [-2.46, 6.64, 31.46], [0.41, 1.55, 31.45], [-5.09, 5.73, 30.58], [1.38, 4.17, 30.61], [-2.92, 2.98, 29.58], [-3.92, 9.97, 29.57], [-1.32, 5.33, 28.91], [-6.25, 8.33, 28.95], [-0.83, 0.86, 28.85], [-1.78, 7.88, 28.83], [0.69, 3.29, 27.93], [-4.21, 6.36, 27.83], [-5.34, 9.26, 26.8], [-2.11, 4.32, 26.73], [2.1, 5.69, 26.8], [-2.62, 8.97, 26.75], [-7.76, 7.8, 26.06], [-0.61, 6.85, 26.19]], "relaxed_positions_A": [[1.99, 2.0, 6.66], [-0.25, 2.0, 6.79], [0.24, 5.99, 6.78], [-0.0, 7.98, 8.25], [-0.0, 3.99, 8.25], [1.99, 3.98, 9.68], [-2.0, 4.0, 9.68], [2.0, 2.0, 11.09], [2.0, 5.99, 11.09], [0.0, 2.0, 12.5], [0.0, 5.99, 12.5], [-3.99, 3.99, 13.91], [0.0, 3.99, 13.91], [2.0, 3.99, 15.32], [-2.0, 3.99, 15.32], [-2.0, 5.99, 16.73], [-2.0, 2.0, 16.73], [0.0, 2.0, 18.14], [0.0, 5.99, 18.14], [-0.01, 7.97, 19.56], [-0.01, 4.0, 19.55], [2.01, 4.0, 20.93], [-2.0, 3.99, 20.96], [-2.14, 5.99, 22.37], [-1.88, 1.98, 22.35], [0.06, 1.91, 23.86], [-0.01, 6.03, 23.59], [-0.24, 4.04, 24.96], [-2.0, 5.99, 6.66], [-4.24, 5.99, 6.79], [-3.75, 9.98, 6.78], [3.99, 3.99, 8.25], [-4.0, 7.98, 8.25], [-2.0, 7.97, 9.68], [-5.99, 7.99, 9.68], [-2.0, 5.99, 11.09], [-2.0, 9.98, 11.09], [-3.99, 5.99, 12.5], [-3.99, 9.98, 12.5], [0.0, 0.0, 13.91], [-3.99, 7.98, 13.91], [-2.0, 7.98, 15.32], [-5.99, 7.98, 15.32], [2.0, 2.0, 16.73], [-5.99, 5.99, 16.73], [-3.99, 5.99, 18.14], [-3.99, 9.98, 18.14], [-7.96, 7.98, 19.55], [-3.99, 7.99, 19.55], [-2.01, 7.99, 20.96], [-5.97, 7.99, 20.97], [1.99, 2.03, 22.35], [-5.92, 5.99, 22.38], [-4.03, 5.81, 23.92], [-3.98, 10.06, 23.72], [-4.15, 7.95, 24.96], [-6.73, 6.78, 41.36], [0.27, 5.81, 41.35], [-0.85, 8.59, 40.23], [2.45, 3.91, 40.24], [-3.32, 7.11, 39.69], [-0.06, 2.39, 39.7], [-2.56, 2.74, 39.5], [-3.67, 9.61, 39.51], [-1.14, 5.15, 38.64], [-6.07, 8.2, 38.63], [1.15, 3.02, 37.6], [-3.95, 5.91, 37.6], [0.25, 7.3, 37.26], [-4.24, 10.8, 37.27], [-1.35, 1.59, 36.81], [-2.52, 8.41, 36.8], [-0.01, 4.57, 35.95], [-5.49, 7.07, 35.95], [-5.83, 9.87, 34.96], [-2.82, 4.9, 34.96], [-0.23, 0.28, 34.32], [-1.21, 7.28, 34.33], [-3.73, 7.75, 34.14], [-0.69, 2.79, 34.14], [-2.24, 10.15, 33.26], [0.9, 5.29, 33.25], [-3.96, 4.06, 32.26], [2.98, 3.03, 32.25], [-4.84, 8.36, 31.92], [-1.34, 3.89, 31.95], [-2.46, 6.63, 31.47], [0.42, 1.54, 31.47], [-5.09, 5.7, 30.59], [1.41, 4.16, 30.63], [-2.91, 2.96, 29.6], [-3.91, 9.96, 29.58], [-1.33, 5.33, 28.93], [-6.27, 8.34, 28.96], [-0.82, 0.84, 28.84], [-1.77, 7.87, 28.83], [0.69, 3.29, 27.96], [-4.21, 6.37, 27.84], [-5.34, 9.26, 26.81], [-2.08, 4.31, 26.75], [2.1, 5.69, 26.79], [-2.63, 8.98, 26.77], [-7.76, 7.8, 26.04], [-0.6, 6.86, 26.19]], "largest_force_eV_per_A": 0.034}, "notes_on_the_results": {"warnings": ["ZnSe's bare levels, and so the dipole, are those of its partly filled plane, and may be far from a real surface's. So may the line-up, where the crystals hardly bond.", "Alone, the slab of ZnSe has rearranged, moving an atom of Zn by 1.2 Å. Its bare levels are that slab's, and the work is measured against it."]}, "run_times": ["structure search with the learned potential PET-MAD and D3 (104 atoms): 218 s on 16 vCPUs (AMD EPYC).", "r²SCAN+rVV10 potentials and edges of a bulk crystal in our DFT code (2 atoms): 5 s on 16 vCPUs (Intel Xeon).", "HSE06 band edges of a bulk crystal in our DFT code (2 atoms): 6 s on 16 vCPUs (AMD EPYC).", "r²SCAN+rVV10 relaxation of a slab in our DFT code, 7 runs (48 to 104 atoms): 33 to 342 s each on 16 vCPUs (AMD EPYC, Intel Xeon).", "r²SCAN+rVV10 single point of a slab in our DFT code, 7 runs (48 to 104 atoms): 71 to 379 s each on 16 vCPUs (AMD EPYC, Intel Xeon)."]}